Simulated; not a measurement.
{"reaction": "MoOF4 + Si(OH)(OSiH3)3 → Mo(OSi(OSiH3)3)(OH)F4", "site": "Si(OH)(OSiH3)3 stands for a lone silanol. The surface is silica.", "what": "Addition across Mo=O. It breaks H–O, and makes Mo–O and H–O.", "about": "In area-selective deposition, unwanted growth often starts at a few sites or flaws of the surface that should stay bare. This is one first reaction at such a site, of a precursor, a fragment of one, an inhibitor, a co-reactant or a by-product. The second reactant is a small molecule that stands for one site of a surface, and its other groups only cap the bonds that would go on into the solid. It's free in the gas, so it lacks the solid's stiffness, crowding and neighbouring sites, and a cap that bends round and binds can set a value or a trend. Each molecule is taken as a monomer, though some dimerise, as many of Al's do. The entropies and rates are those of two free molecules, so they don't give a chance of sticking to a surface. The reaction was listed by rule, so the same pair may react faster in another way, and its molecules may never have been made. A complex may be held by a cap, and needn't be the lowest. Formulas show which atoms were joined at the start, and no multiple bonds.", "method": {"program": "PySCF 2.15.1, in Gaussian basis sets with density fitting. Elements beyond Kr have scalar-relativistic core potentials, and lighter ones no relativity.", "search": "The learned potential OrbMol-v2 searched each molecule's shapes, conformers and spins. It sought the path from random guesses with the bonds half made, and by drawing the free molecules together, and followed each saddle down on both sides. Isomers of one complex are taken to interconvert freely.", "structures": "The lowest few forms of each molecule and the lowest path's saddles were relaxed in ωB97X-D3(BJ), in def2-TZVP with def2-SVP on C and H. So were that path's intermediates, and the reactants' complex and the deepest one where the potential binds them by over 34 kJ/mol, in one whole spin. That functional also gave the harmonic vibrations (by finite differences), the dipoles, the Mayer bond orders and the Hirshfeld charges, whose free atoms are spherical, spin-restricted Hartree–Fock ones. A structure that is marked as repeated is ωB97X-V's instead, as are its vibrations.", "energies": "Single points on those structures in def2-TZVPD, with no counterpoise correction. ωB97M-V is the main method, and each molecule has the spin that is lowest in it. Open shells are unrestricted, and so is a singlet saddle, pair's complex or molecule with a partly filled d shell, where ωB97X-D3(BJ) finds that lower. Those states were tested for stability only in that functional, from which the others start. The d⁰ molecules of Cr, Ru and Os were tested too, unless a doubt says otherwise, but are taken as open shells only where all four functionals prefer that by 8 kJ/mol or more, since exact exchange favours it. Other singlet molecules are restricted and untested. r²SCAN has no exact exchange, and usually puts barriers too low. Spin–orbit coupling is left out, but for the levels of free O, OH and halogen atoms, which are from separate first-order PBE0 runs in our DFT code.", "thermal_terms": "Ideal gases at 1 bar, of rigid rotors with unscaled harmonic vibrations, each in one conformer. The entropy of modes under about 100 cm⁻¹ is damped by Grimme's formula. All the methods share these terms.", "rates": "Transition-state theory from the free reactants over each saddle, with Eckart's tunnelling. That is in series with their meeting, as hard spheres 5 Å across, and with the products' parting, by detailed balance with such a meeting (or for a single product, with its falling apart at kT/h). They're forward rates, in the limit of high pressure, with any complex in a steady state. An error of 10 kJ/mol changes one eightfold at 300 °C. The shared entropies' error can be tenfold too, and isn't in the spread."}, "known_errors": ["Against measurements on small molecules, ωB97M-V missed three of our five marks. Its reaction enthalpies are off by 7 kJ/mol on average (8%) in 27 cases with no transition metal, which passed, and by 20 (24%) in 14 with one, which missed. Its 16 rates of abstraction are off threefold on average, which passed. Its 12 other rates are off twentyfold, and their changes between like cases by 106%, which missed. The worst are its only two of transition metals: Ti(NMe2)4 with NH3 is ten million times too slow, for no known reason, and Fe(CO)4 with H2, which changes spin, 20,000 times too fast. Its 20 activation energies are off by 7 kJ/mol (42%), which missed. In that order CCSD(T), which lacks that Ti case, is off by 6%, 16%, elevenfold, eightfold and 21%. Four more cases have no calculated rate. Nearly all the rates are of silanes and germanes, and none is of Mo, W, Ru, Rh or Ir, nor of an exchange between centres, a silylation, an addition to an oxo or a transfer of O.", "In 47 random cases with a rate, most of them small, a separate search from other random starts gave one over ten times higher in 1 (2%), by 300,000 times, and over ten times lower in 2.", "DFT refines only the potential's lowest saddle for a stage, unless that fails. ", "No site's model was checked against a measurement on a surface. So a small difference between two sites may be chance."], "molecules": {"MoOF4": {"spin": "singlet", "charges_e": ["Mo +1.13"], "dipole_D": 0.24, "symmetry_number": 4}, "Si(OH)(OSiH3)3": {"spin": "singlet", "reacting_bonds": ["H–O 0.96 Å, order 0.93"], "dipole_D": 0.85, "symmetry_number": 1}, "Mo(OSi(OSiH3)3)(OH)F4": {"spin": "singlet", "reacting_bonds": ["Mo–O 1.79 Å, order 1.15", "H–O 0.97 Å, order 0.93"], "charges_e": ["Mo +1.10"], "dipole_D": 3.56, "symmetry_number": 1}}, "the_parted_bond_in_the_product": "H–O 3.41 Å, order 0.00", "reaction_enthalpy_at_298_K_kJ_mol": {"ωB97M-V": 15.7, "PW6B95-D3(BJ)": 2.0, "PBE0-D3(BJ)": 8.1, "r²SCAN-D4": -8.0, "range": "23.7 kJ/mol, 280% of their mean size", "signs": "differ"}, "of_which_zero_point_kJ_mol": 6.7, "reaction_entropy_at_298_K_J_mol_K": -202.8, "ωB97M-V_reaction_free_energy_at_1_bar_kJ_mol": {"100 °C": 91.6, "200 °C": 112.1, "300 °C": 132.3, "400 °C": 152.4}, "paths": [{"whole_spin": "singlet", "tries": 200, "path": "The lowest found. A lower one may exist.", "stages": [{"repeated": "So it was repeated in ωB97X-V, which gave any structure and vibrations here. ", "saddle_between": "the reactants' complex and the product, by descents on the potential, whose saddle is like this one", "imaginary_mode_cm-1": "1334i", "enthalpy_over_the_free_reactants_at_298_K_kJ_mol": {"ωB97M-V": 85.0, "PW6B95-D3(BJ)": 77.4, "PBE0-D3(BJ)": 76.4, "r²SCAN-D4": 57.2, "range": "27.8 kJ/mol, 38% of their mean size", "signs": "agree"}, "of_which_zero_point_kJ_mol": -5.7, "entropy_at_298_K_J_mol_K": -194.8, "parting": ["H–O 1.31 Å, order 0.31"], "forming": ["Mo–O 2.05 Å, order 0.67", "H–O 1.15 Å, order 0.57"], "charge_on_the_first_reactants_atoms_e": 0.05, "structure_Å": "Mo 0.00 0.00 0.00; F -0.12 -0.10 1.83; F 0.22 0.57 -1.73; F 1.63 0.82 0.30; F -1.35 1.22 0.10; O -0.88 -1.47 -0.36; O 1.30 -1.57 -0.19; H 0.11 -2.06 -0.38; Si 2.94 -1.84 -0.06; O 3.45 -1.40 1.40; Si 3.96 -0.11 2.30; H 5.00 -0.61 3.23; H 2.82 0.43 3.08; H 4.53 0.94 1.42; O 3.70 -1.02 -1.21; Si 3.62 -0.15 -2.61; H 4.90 -0.32 -3.33; H 3.41 1.29 -2.29; H 2.50 -0.65 -3.45; O 3.14 -3.43 -0.25; Si 3.88 -4.73 0.45; H 5.31 -4.41 0.72; H 3.20 -5.08 1.72; H 3.79 -5.86 -0.51"}]}], "rates": {"°C": [100, 200, 300, 400], "log10_rate_constant_cm3_per_molecule_and_s": {"ωB97M-V": [-28.0, -25.6, -24.0, -22.9], "PW6B95-D3(BJ)": [-26.9, -24.8, -23.3, -22.3], "PBE0-D3(BJ)": [-26.8, -24.7, -23.3, -22.2], "r²SCAN-D4": [-24.1, -22.6, -21.5, -20.7], "range": [3.9, 3.0, 2.5, 2.2]}, "ωB97M-V_log10_chance_per_collision": [-18.4, -16.1, -14.5, -13.4], "ωB97M-V_limited_at_300_°C_by": "a saddle", "ωB97M-V_tunnelling_factor_at_the_highest_saddle": [3.8, 2.2, 1.7, 1.5]}, "run_times": ["search over shapes, conformers and spins, with the learned potential OrbMol-v2, 3 runs (6 to 24 atoms): 22 to 150 s each on 4 vCPUs (AMD EPYC, Intel Xeon).", "ωB97X-D3(BJ) relaxations and vibrations, and single points in four functionals, in PySCF (6 atoms): 175 s on 8 vCPUs (AMD EPYC).", "ωB97X-D3(BJ) relaxations and vibrations, and single points in four functionals, in PySCF (18 atoms): 841 s on 16 vCPUs (AMD EPYC).", "ωB97X-D3(BJ) relaxations and vibrations, and single points in four functionals, in PySCF (24 atoms): 5,696 s on 32 vCPUs (Intel Xeon).", "search for a reaction's path, with the learned potential OrbMol-v2, 2 runs (24 atoms): 470 to 703 s each on 16 vCPUs (AMD EPYC, Intel Xeon).", "ωB97X-D3(BJ) saddle search and vibrations, and single points in four functionals, in PySCF (24 atoms): 7,093 s on 32 vCPUs (Intel Xeon).", "ωB97X-V saddle search and vibrations, and single points in four functionals, in PySCF (24 atoms): 6,011 s on 32 vCPUs (AMD EPYC).", "ωB97X-D3(BJ) relaxation of a complex, its vibrations, and single points in four functionals, in PySCF (24 atoms): 5,208 s on 32 vCPUs (AMD EPYC)."]}